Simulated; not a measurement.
{"material": "P6₃/mmc Cd(0001) on F-43m YPtSb(110)", "family": "metals on semiconductors and insulators", "design": {"substrate": "YPtSb", "film": "Cd", "fit": 1}, "method": "One abrupt interface between two stoichiometric slabs in vacuum, at 0 K, with the film strained to the substrate. Indices are on the axes of each space group's standard setting. Each crystal was relaxed beforehand in r²SCAN+rVV10 in VASP. The learned potential PET-MAD ranked its faces and endings, and with D3 chose the arrangement, and but for magnetic metals and some other magnets set the film's thinning and inner displacements and each slab's far face, which DFT holds as they are. r²SCAN+rVV10 in our DFT code (PAW, 480 eV, dipole correction) relaxed up to 6 Å on each side of the interface, and the same atoms of each slab alone, for up to three pairs of endings. The values are those of the pair with the highest work of separation less the cost of its two cuts, which is the potential's less what the bare slabs gain in DFT. Band edges are those of the unstrained bulk crystals in HSE06, plus any spin–orbit shift from r²SCAN in VASP, lined up by the atoms' potentials in each slab's middle, and followed to the interface along any field there.", "check_against_measurements": {"summary": "The barriers were compared with published measurements on 249 pairs, whatever face was measured and with a pair's two barriers related by its measured gap, and were 0.45 eV off for electrons and 0.53 for holes (root mean square), with the largest misses on wide gaps. Their differences between two substrates under one metal beat predicting none, though for electrons only narrowly without the gaps of over 5 eV, but those between two metals on one substrate didn't: they were 0.44 eV off against 0.38, though 70% of those measured at 0.2 eV or more had the right sign. The works were compared with those of 62 pairs, mostly from liquid drops on ceramics or glass and then raised by 28% (the median by which the solid metals' calculated surface energies exceed their liquids' measured surface tensions), and were 0.76 J/m² too high on average, most of all on nitrides, SiC and diamond, and their differences were worse than predicting none (1.04 against 0.54 J/m²). The dipole is unchecked. Where two metals' barriers were calculated to differ by 0.65 eV or more, the measured difference was typically a third of that, so a ranking of metals is the calculation's, and may not hold in real contacts. The 25 electron barriers that were calculated at 0.6 eV or less, with 1.5 eV or more for holes, were 0.5 eV too low on average. About a fifth of the library was added after this comparison: most of its magnets, ordered alloys and semimetals, every crystal of over 24 atoms, and those with Pr, Nd or a noble gas. Eleven electron barriers with those metals, seven of them Cr's, were then 0.77 eV off, or 0.43 without Cr on BN, which was 2.2 eV too low. Three more were stopped unfinished.", "properties": {"electron barrier": {"bar": "missed, with an error in a change of substrate of 0.63 eV, against a bar of 0.40 and 1.31 for predicting no change", "least_change_taken_as_resolved": "0.65 eV"}, "hole barrier": {"bar": "missed, with an error in a change of substrate of 0.80 eV, against a bar of 0.40 and 1.71 for predicting no change", "least_change_taken_as_resolved": "0.8 eV"}}, "failed": {"a barrier's change between two metals on one substrate": "an error of 0.44 eV, against a bar of 0.40 and 0.38 for predicting no change", "work of separation": "an error in a change of 1.04 J/m², against a bar of 0.45 and 0.54 for predicting no change"}}, "known_limit": "Against measurements of liquid metals on crystals with a gap, this method's works of separation did worse than predicting no change. They are those of ideal, clean faces, and can be many times the measured ones, above all on diamond, SiC and nitrides. Our DFT code often warns that a k-mesh, which is shifted off Γ, lacks the crystal's symmetry. For 107 bulk crystals with that warning, the HSE06 gaps were within 0.1 eV of VASP's. Its effect on the slabs is untested.", "warnings": ["Nothing tests how far the two crystals would react in time, or whether this interface could be grown. Other faces, endings or oxygen contents can give very different values."], "caution": "Some of these results are doubtful; see the notes after them.", "substrate": {"formula": "YPtSb", "space_group": "F-43m", "lattice_lengths_A": [6.566, 6.566, 6.566], "face": "(110)", "cells_in_the_ending": 1, "outer_planes_before_relaxing": "YPtSb, YPtSb at 2.3 Å", "on_the_relaxed_bare_face": "each element's outermost atom lies at a depth of 0.0 Å for Sb, 0.1 Å for Y and 0.3 Å for Pt", "hse06_gap_eV": 0.64, "r2scan_rvv10_gap_without_spin_orbit_coupling_eV": 0.53, "spin_orbit_coupling_included": true, "bare_ionisation_energy_eV": 3.64, "bare_electron_affinity_eV": 3.0}, "film": {"formula": "Cd", "space_group": "P6_3/mmc", "lattice_lengths_A": [2.981, 2.981, 5.549], "face": "(0001)", "cells_in_the_ending": 1, "outer_planes_before_relaxing": "Cd, Cd at 2.8 Å", "note": "The lattice lengths are the unstrained crystal's, and the bare levels the strained film's.", "bare_work_function_eV": 4.03}, "fit": "15 cells of Cd(0001) on 4 of YPtSb(110), with [11-20] along [1-10], in 121.9 Å² and 195 atoms; the film is strained by +3.8% and +1.7% in the plane and −6.1% along its normal", "values": {"electron_barrier_eV": 0.72, "hole_barrier_eV": -0.07, "work_of_separation_J_per_m2": 1.24, "shortest_distance_across_A": 2.78, "interface_dipole_eV": 0.31}, "standard_errors": {"electron_barrier_eV": 0.07, "hole_barrier_eV": 0.07, "interface_dipole_eV": 0.07}, "definitions": {"electron_barrier_eV": "The substrate's conduction edge less the Fermi level.", "hole_barrier_eV": "The Fermi level less the substrate's valence edge.", "work_of_separation_J_per_m2": "The energy to part the interface into two relaxed slabs, with the film still strained.", "shortest_distance_across_A": "The shortest distance between an atom of the substrate and one of the film.", "interface_dipole_eV": "How far joining raises the film's levels against the substrate's, from where a common vacuum level puts them.", "standard_errors": "Rough allowances for tied endings, a field in a slab, charge in r²SCAN's bands or a semimetal's gap on the k-mesh. They aren't statistical, and leave out the method's own error."}, "search": ["the learned potential PET-MAD, with D3's dispersion, relaxed 32 placings, and has a work of separation of 1.39 J/m² for this one", "YPtSb ends, before relaxing and in one cell of its face, in YPtSb, YPtSb at 2.3 Å", "Cd ends, before relaxing and in one cell of its face, in Cd, Cd at 2.8 Å"], "other_endings": [], "bonding": "shortest distance across 2.78 Å (Cd–Pt, the film's atom first); contacts within 1.17 times their covalent radii and 0.7 Å of both atoms' shortest: Cd–Pt 7.4 per nm² at 2.78–3.15 Å, Cd–Sb 6.6 per nm² at 2.90–3.31 Å, Cd–Y 10.7 per nm² at 3.06–3.85 Å", "structure": {"cell_A": [[-9.285, 0.0, 0.0], [-4.643, -13.131, 0.0], [0.0, 0.0, 48.0]], "symbols": "Y Pt Sb Y Pt Sb Y Pt Sb Y Pt Sb Y Pt Sb Y Pt Sb Y Pt Sb Y Pt Sb Y Pt Sb Y Pt Sb Y Pt Sb Y Pt Sb Y Pt Sb Y Pt Sb Y Pt Sb Y Pt Sb Y Pt Sb Y Pt Sb Y Pt Sb Y Pt Sb Y Pt Sb Y Pt Sb Y Pt Sb Y Pt Sb Y Pt Sb Y Pt Sb Y Pt Sb Y Pt Sb Y Pt Sb Y Pt Sb Y Pt Sb Y Pt Sb Y Pt Sb Y Pt Sb Y Pt Sb Y Pt Sb Y Pt Sb Y Pt Sb Y Pt Sb Y Pt Sb Cd Cd Cd Cd Cd Cd Cd Cd Cd Cd Cd Cd Cd Cd Cd Cd Cd Cd Cd Cd Cd Cd Cd Cd Cd Cd Cd Cd Cd Cd Cd Cd Cd Cd Cd Cd Cd Cd Cd Cd Cd Cd Cd Cd Cd Cd Cd Cd Cd Cd Cd Cd Cd Cd Cd Cd Cd Cd Cd Cd Cd Cd Cd Cd Cd Cd Cd Cd Cd Cd Cd Cd Cd Cd Cd", "substrate_atoms": 120, "positions_from_the_learned_potential_A": [[-6.96, -3.29, 7.1], [-9.28, -1.61, 7.29], [-6.96, -6.57, 7.0], [-9.28, -6.54, 9.42], [-6.97, -4.89, 9.4], [-9.29, -3.3, 9.43], [-6.96, -3.28, 11.74], [-9.28, -1.64, 11.74], [-6.96, -6.57, 11.74], [-9.28, -0.0, 14.06], [-6.96, -4.92, 14.06], [-9.28, -3.28, 14.06], [-6.96, -3.28, 16.38], [-9.28, -1.64, 16.38], [-6.96, -6.57, 16.38], [-9.28, -6.57, 18.7], [-6.96, -4.92, 18.7], [-9.28, -3.28, 18.7], [-6.96, -3.28, 21.03], [-9.28, -1.64, 21.03], [-6.96, -0.0, 21.03], [-9.28, -6.57, 23.35], [-6.96, -4.92, 23.35], [-9.28, -3.28, 23.35], [-6.96, -3.32, 25.72], [-9.29, -1.63, 25.63], [-6.94, -6.55, 25.68], [-9.23, -6.57, 27.91], [-6.95, -4.83, 28.21], [-9.32, -3.22, 27.94], [-2.32, -3.29, 7.1], [-4.64, -1.61, 7.29], [-11.61, -6.57, 7.0], [-4.64, -6.54, 9.42], [-2.32, -4.89, 9.4], [-4.64, -3.3, 9.43], [-2.32, -3.28, 11.74], [-4.64, -1.64, 11.74], [-11.61, -6.57, 11.74], [-4.64, -0.0, 14.06], [-2.32, -4.92, 14.06], [-4.64, -3.28, 14.06], [-2.32, -3.28, 16.38], [-4.64, -1.64, 16.38], [-11.61, -6.57, 16.38], [-4.64, -6.57, 18.7], [-2.32, -4.92, 18.7], [-4.64, -3.28, 18.7], [-2.32, -3.28, 21.03], [-4.64, -1.64, 21.03], [-2.32, -0.0, 21.03], [-4.64, -6.57, 23.35], [-2.32, -4.92, 23.35], [-4.64, -3.28, 23.35], [-2.32, -3.29, 25.65], [-4.64, -1.64, 25.65], [-2.32, -6.57, 25.69], [-4.63, -6.57, 28.08], [-2.3, -4.93, 27.97], [-4.6, -3.23, 27.96], [-6.96, -9.86, 7.1], [-9.28, -8.17, 7.29], [-2.32, -0.0, 7.0], [-9.28, -13.11, 9.42], [-6.97, -11.45, 9.4], [-9.29, -9.86, 9.43], [-6.96, -9.85, 11.74], [-9.28, -8.21, 11.74], [-2.32, 0.0, 11.74], [-9.28, -6.57, 14.06], [-6.96, -11.49, 14.06], [-9.28, -9.85, 14.06], [-6.96, -9.85, 16.38], [-9.28, -8.21, 16.38], [-2.32, 0.0, 16.38], [-4.64, 0.0, 18.7], [-6.96, -11.49, 18.7], [-9.28, -9.85, 18.7], [-6.96, -9.85, 21.03], [-9.28, -8.21, 21.03], [-6.96, -6.57, 21.03], [-4.64, 0.0, 23.35], [-6.96, -11.49, 23.35], [-9.28, -9.85, 23.35], [-6.97, -9.8, 25.59], [-9.34, -8.22, 25.64], [-6.97, -13.12, 25.67], [-9.39, -13.07, 27.94], [-6.98, -11.45, 27.84], [-9.27, -9.87, 27.92], [-11.6, -9.86, 7.1], [-4.64, -8.17, 7.29], [-6.96, -0.0, 7.0], [-4.64, -13.11, 9.42], [-11.61, -11.45, 9.4], [-4.64, -9.86, 9.43], [-11.61, -9.85, 11.74], [-4.64, -8.21, 11.74], [-6.96, 0.0, 11.74], [-4.64, -6.57, 14.06], [-11.61, -11.49, 14.06], [-4.64, -9.85, 14.06], [-11.61, -9.85, 16.38], [-4.64, -8.21, 16.38], [-6.96, 0.0, 16.38], [0.0, 0.0, 18.7], [-11.61, -11.49, 18.7], [-4.64, -9.85, 18.7], [-11.61, -9.85, 21.03], [-4.64, -8.21, 21.03], [-11.61, -6.57, 21.03], [0.0, 0.0, 23.35], [-11.61, -11.49, 23.35], [-4.64, -9.85, 23.35], [-11.61, -9.94, 25.75], [-4.61, -8.17, 25.67], [-6.97, -0.04, 25.61], [-13.87, -13.08, 27.93], [-11.69, -11.21, 28.53], [-4.68, -9.83, 27.87], [-10.42, -12.0, 41.0], [-11.96, -11.1, 38.32], [-10.41, -11.99, 35.75], [-11.91, -11.1, 33.23], [-10.23, -11.87, 30.78], [-11.96, -9.37, 41.0], [-4.22, -8.47, 38.32], [-11.96, -9.36, 35.75], [-4.24, -8.63, 33.31], [-12.23, -9.17, 30.4], [-4.23, -6.74, 41.0], [-5.77, -5.85, 38.32], [-4.22, -6.74, 35.75], [-5.93, -5.8, 33.35], [-4.39, -6.76, 31.2], [-5.77, -4.12, 41.0], [-7.32, -3.22, 38.32], [-5.77, -4.11, 35.75], [-7.35, -3.17, 33.15], [-5.8, -4.13, 30.7], [-7.32, -1.49, 41.0], [-8.86, -0.6, 38.32], [-7.32, -1.48, 35.75], [-8.84, -0.59, 33.26], [-7.21, -1.42, 30.49], [-7.32, -12.0, 41.0], [-8.86, -11.1, 38.32], [-7.32, -11.99, 35.75], [-8.8, -11.01, 33.12], [-7.18, -12.39, 30.43], [-8.87, -9.37, 41.0], [-10.41, -8.47, 38.32], [-8.86, -9.36, 35.75], [-10.48, -8.46, 33.21], [-9.21, -8.81, 30.62], [-10.42, -6.74, 41.0], [-2.67, -5.85, 38.32], [-10.41, -6.74, 35.75], [-2.63, -5.8, 33.3], [-10.95, -6.54, 30.47], [-2.68, -4.12, 41.0], [-4.22, -3.22, 38.32], [-2.67, -4.11, 35.75], [-4.21, -3.23, 33.17], [-2.7, -3.95, 30.55], [-4.23, -1.49, 41.0], [-5.77, -0.6, 38.32], [-4.22, -1.48, 35.75], [-5.75, -0.58, 33.26], [-4.27, -1.52, 30.7], [-13.51, -12.0, 41.0], [-5.77, -11.1, 38.32], [-13.51, -11.99, 35.75], [-5.83, -11.09, 32.97], [-13.32, -11.97, 30.8], [-5.77, -9.37, 41.0], [-7.32, -8.47, 38.32], [-5.77, -9.36, 35.75], [-7.26, -8.46, 33.02], [-6.42, -9.61, 30.17], [-7.32, -6.74, 41.0], [-8.86, -5.85, 38.32], [-7.32, -6.74, 35.75], [-8.9, -5.94, 33.12], [-7.1, -6.79, 30.33], [-8.87, -4.12, 41.0], [-10.41, -3.22, 38.32], [-8.86, -4.11, 35.75], [-10.37, -3.22, 33.13], [-8.77, -4.37, 30.65], [-1.13, -1.49, 41.0], [-2.67, -0.6, 38.32], [-1.13, -1.48, 35.75], [-2.64, -0.58, 33.21], [-0.89, -1.63, 30.58]], "relaxed_positions_A": [[-6.96, -3.29, 7.1], [-9.28, -1.61, 7.29], [-6.96, -6.57, 7.0], [-9.28, -6.54, 9.42], [-6.97, -4.89, 9.4], [-9.29, -3.3, 9.43], [-6.96, -3.28, 11.74], [-9.28, -1.64, 11.74], [-6.96, -6.57, 11.74], [-9.28, 0.0, 14.06], [-6.96, -4.92, 14.06], [-9.28, -3.28, 14.06], [-6.96, -3.28, 16.38], [-9.28, -1.64, 16.38], [-6.96, -6.57, 16.38], [-9.28, -6.57, 18.7], [-6.96, -4.92, 18.7], [-9.28, -3.28, 18.7], [-6.96, -3.28, 21.03], [-9.28, -1.64, 21.03], [-6.96, 0.0, 21.03], [-9.28, -6.57, 23.35], [-6.96, -4.92, 23.35], [-9.28, -3.28, 23.35], [-6.96, -3.31, 25.71], [-9.29, -1.61, 25.62], [-6.93, -6.56, 25.72], [-9.26, -6.64, 27.99], [-6.93, -4.98, 28.07], [-9.3, -3.26, 27.94], [-2.32, -3.29, 7.1], [-4.64, -1.61, 7.29], [-11.61, -6.57, 7.0], [-4.64, -6.54, 9.42], [-2.32, -4.89, 9.4], [-4.64, -3.3, 9.43], [-2.32, -3.28, 11.74], [-4.64, -1.64, 11.74], [-11.61, -6.57, 11.74], [-4.64, 0.0, 14.06], [-2.32, -4.92, 14.06], [-4.64, -3.28, 14.06], [-2.32, -3.28, 16.38], [-4.64, -1.64, 16.38], [-11.61, -6.57, 16.38], [-4.64, -6.57, 18.7], [-2.32, -4.92, 18.7], [-4.64, -3.28, 18.7], [-2.32, -3.28, 21.03], [-4.64, -1.64, 21.03], [-2.32, 0.0, 21.03], [-4.64, -6.57, 23.35], [-2.32, -4.92, 23.35], [-4.64, -3.28, 23.35], [-2.31, -3.3, 25.68], [-4.63, -1.62, 25.64], [-2.33, -6.59, 25.7], [-4.59, -6.66, 28.15], [-2.3, -4.98, 27.95], [-4.6, -3.27, 27.96], [-6.96, -9.86, 7.1], [-9.28, -8.17, 7.29], [-2.32, -0.0, 7.0], [-9.28, -13.11, 9.42], [-6.97, -11.45, 9.4], [-9.29, -9.86, 9.43], [-6.96, -9.85, 11.74], [-9.28, -8.21, 11.74], [-2.32, 0.0, 11.74], [-9.28, -6.57, 14.06], [-6.96, -11.49, 14.06], [-9.28, -9.85, 14.06], [-6.96, -9.85, 16.38], [-9.28, -8.21, 16.38], [-2.32, 0.0, 16.38], [-4.64, 0.0, 18.7], [-6.96, -11.49, 18.7], [-9.28, -9.85, 18.7], [-6.96, -9.85, 21.03], [-9.28, -8.21, 21.03], [-6.96, -6.57, 21.03], [-4.64, 0.0, 23.35], [-6.96, -11.49, 23.35], [-9.28, -9.85, 23.35], [-6.97, -9.82, 25.61], [-9.31, -8.19, 25.62], [-6.97, -13.14, 25.68], [-9.38, -13.09, 27.99], [-6.99, -11.5, 27.85], [-9.27, -9.89, 27.9], [-11.6, -9.86, 7.1], [-4.64, -8.17, 7.29], [-6.96, -0.0, 7.0], [-4.64, -13.11, 9.42], [-11.61, -11.45, 9.4], [-4.64, -9.86, 9.43], [-11.61, -9.85, 11.74], [-4.64, -8.21, 11.74], [-6.96, 0.0, 11.74], [-4.64, -6.57, 14.06], [-11.61, -11.49, 14.06], [-4.64, -9.85, 14.06], [-11.61, -9.85, 16.38], [-4.64, -8.21, 16.38], [-6.96, 0.0, 16.38], [0.0, 0.0, 18.7], [-11.61, -11.49, 18.7], [-4.64, -9.85, 18.7], [-11.61, -9.85, 21.03], [-4.64, -8.21, 21.03], [-11.61, -6.57, 21.03], [0.0, 0.0, 23.35], [-11.61, -11.49, 23.35], [-4.64, -9.85, 23.35], [-11.6, -9.92, 25.75], [-4.62, -8.17, 25.63], [-6.97, -0.04, 25.66], [-13.91, -13.12, 27.99], [-11.7, -11.22, 28.5], [-4.69, -9.84, 27.84], [-10.41, -12.01, 41.08], [-11.96, -11.11, 38.4], [-10.41, -12.0, 35.83], [-11.91, -11.1, 33.26], [-10.25, -11.93, 30.81], [-11.96, -9.38, 41.08], [-4.22, -8.49, 38.4], [-11.96, -9.37, 35.83], [-4.24, -8.61, 33.39], [-12.23, -9.22, 30.41], [-4.22, -6.75, 41.08], [-5.77, -5.86, 38.4], [-4.22, -6.75, 35.83], [-5.91, -5.81, 33.4], [-4.4, -6.81, 31.23], [-5.77, -4.13, 41.08], [-7.31, -3.23, 38.4], [-5.77, -4.12, 35.83], [-7.36, -3.19, 33.15], [-5.87, -4.17, 30.65], [-7.32, -1.5, 41.08], [-8.86, -0.61, 38.4], [-7.31, -1.5, 35.83], [-8.86, -0.61, 33.29], [-7.21, -1.45, 30.54], [-7.32, -12.01, 41.08], [-8.86, -11.11, 38.4], [-7.31, -12.0, 35.83], [-8.79, -11.02, 33.15], [-7.14, -12.45, 30.45], [-8.87, -9.38, 41.08], [-10.41, -8.49, 38.4], [-8.86, -9.37, 35.83], [-10.47, -8.47, 33.25], [-9.2, -8.89, 30.65], [-10.41, -6.75, 41.08], [-2.67, -5.86, 38.4], [-10.41, -6.75, 35.83], [-2.65, -5.82, 33.35], [-10.93, -6.63, 30.56], [-2.68, -4.13, 41.08], [-4.22, -3.23, 38.4], [-2.67, -4.12, 35.83], [-4.23, -3.25, 33.18], [-2.75, -4.05, 30.59], [-4.22, -1.5, 41.08], [-5.77, -0.61, 38.4], [-4.22, -1.5, 35.83], [-5.76, -0.6, 33.29], [-4.26, -1.57, 30.72], [-13.51, -12.01, 41.08], [-5.77, -11.11, 38.4], [-13.5, -12.0, 35.83], [-5.81, -11.1, 33.05], [-13.31, -12.03, 30.83], [-5.77, -9.38, 41.08], [-7.31, -8.49, 38.4], [-5.77, -9.37, 35.83], [-7.26, -8.46, 33.07], [-6.41, -9.67, 30.16], [-7.32, -6.75, 41.08], [-8.86, -5.86, 38.4], [-7.31, -6.75, 35.83], [-8.9, -5.94, 33.22], [-7.12, -6.82, 30.37], [-8.87, -4.13, 41.08], [-10.41, -3.23, 38.4], [-8.86, -4.12, 35.83], [-10.39, -3.24, 33.18], [-8.82, -4.42, 30.68], [-1.13, -1.5, 41.08], [-2.67, -0.61, 38.4], [-1.12, -1.5, 35.83], [-2.66, -0.58, 33.26], [-0.89, -1.7, 30.61]], "largest_force_eV_per_A": 0.033}, "notes_on_the_results": {"warnings": ["A negative barrier's size isn't reliable, since the edges were corrected after the charge had settled, and the k-mesh misses the band's extremum. It means that there is little or no barrier, and that the other is about the gap."]}, "run_times": ["structure search with the learned potential PET-MAD and D3 (195 atoms): 172 s on 16 vCPUs (AMD EPYC).", "r²SCAN+rVV10 potentials and edges of a bulk crystal in our DFT code (3 atoms): 6 s on 16 vCPUs (AMD EPYC).", "HSE06 band edges of a bulk crystal in our DFT code (3 atoms): 9 s on 16 vCPUs (AMD EPYC).", "r²SCAN+rVV10 relaxation of a slab in our DFT code, 3 runs (75 to 195 atoms): 151 to 951 s each on 16 vCPUs (Intel Xeon).", "r²SCAN+rVV10 single point of a slab in our DFT code (195 atoms): 616 s on 60 vCPUs (Intel Xeon).", "r²SCAN+rVV10 single point of a slab in our DFT code, 2 runs (75 to 120 atoms): 243 to 312 s each on 16 vCPUs (Intel Xeon)."]}